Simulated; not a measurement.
{"formula": "Sc2TiNi3", "space_group": "Immm", "property": "plasma frequency and Fermi velocity", "method": {"name": "r²SCAN", "program": "The DFT code and BoltzTraP2 26.3.1", "known_error": "In our tests on 28 metals, its plasma frequencies missed the measured ones by 13% in the median and were mostly too high, most of all in the magnets Fe and FeSn, at 1.7 and 2.6 times the measured."}, "notes": ["BoltzTraP2 interpolated the bands from 1129 irreducible k-points. The sums over the Fermi surface are at 300 K, without spin–orbit coupling. The plasma frequency is Drude's, unscreened. All electrons are taken to have one mean free path λ, which isn't calculated. Correlations that make electrons heavier are left out."], "caution": "The crystal's structure or ground state is in some doubt; see the notes after the results.", "values": {"plasma_frequency_eV": 3.64, "rms_fermi_velocity_1e5_m_per_s": 3.81, "resistivity_times_mean_free_path_1e-16_ohm_m2": 14.9, "lowest_plasma_frequency_eV": 1.97, "highest_plasma_frequency_eV": 4.69, "resistivity_times_mean_free_path_along_best_axis_1e-16_ohm_m2": 9.85, "resistivity_times_mean_free_path_along_worst_axis_1e-16_ohm_m2": 45.9}, "structure": {"cell": {"a": 3.17, "b": 4.11, "c": 14.018}, "sites": [["Sc", "4i", 0, 0, 0.3277], ["Ti", "2b", 0, 0.5, 0.5], ["Ni", "2d", 0.5, 0, 0.5], ["Ni", "4i", 0, 0, 0.1302]], "relaxed_in": "r²SCAN", "starting_structure": "a guess, made by putting other elements into another crystal's structure, and relaxing or resizing it with learned potentials"}, "ground_state": {"method": "r²SCAN", "program": "dft", "energy_above_hull_meV_per_atom": 0, "magnetic_order": "none"}, "notes_on_the_results": {"notes": ["The plasma frequency is 4.69 eV along a, 3.74 along b and 1.97 along c, with a root mean square of 3.64. On their own k-mesh, these sums have 0.53 states per eV and atom at the Fermi level.", "The resistivity times λ is 9.85 × 10⁻¹⁶ Ω m² along a, 12.9 along b and 45.9 along c, with a harmonic mean of 14.9.", "The remaining notes are on the crystal's structure and ground state.", "Learned potentials relaxed some other structures of this formula and put them higher, and DFT didn't calculate them, so one may still be lower."]}, "run_times": {"this_property": ["r²SCAN single point with band energies, 3 runs (6 atoms, 480 k-points): from 15 s (bands at 166 k-points) to 24 s (bands at 320 k-points) on 4 vCPUs (AMD EPYC), summing to 61 s.", "r²SCAN single point with band energies, 2 runs (6 atoms, 480 k-points): 10 s (bands at 484 k-points) and 15 s (bands at 1,129 k-points) on 16 vCPUs (AMD EPYC).", "BoltzTraP2, band interpolation and Boltzmann transport, 3 runs (6 atoms, 5 bands): from 5 s (166 irreducible k-points) to 9 s (1,129 irreducible k-points) on 4 vCPUs (AMD EPYC), summing to 20 s.", "Together these used 12 vCPU-minutes."]}}